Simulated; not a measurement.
{"series": "Adsorption of light diatomic gases on Si₀.₅Ge₀.₅(100)-(2×1), with one Cl on each dimer atom", "what_changes": "the molecule", "about": "These values are gathered from the members' own records, and the series may have further members that aren't given here. A pair of members is compared in the methods that have both. The methods disagree on it if two put it in opposite orders, each by more than any stated margin, and it's otherwise too close to tell if one is within that margin. Signs are counted likewise. A percentage is null where the mean size is within the margin. Agreement between methods doesn't show that they're right.", "quantities": [{"quantity": "adsorption energy, in eV", "methods_and_checks": ["Plane-wave PAW DFT, with one adsorbate in a periodic slab's cell. A learned potential proposed the poses, r²SCAN+rVV10 relaxed the best, and the other functionals took its lowest structure, which they relaxed again on metals and left as it was elsewhere, so another form may be lower in them. Each value is for the lowest structure found in which the adsorbate stays whole, counted from the clean slab and the free adsorbate, and is negative for binding. A member that reacted in every start, or in effect in its lowest structure, is missing. Reactions weren't searched for and no barrier was calculated, so a member with no remark on a lower product may be only metastable too. Members can also differ in their cell, as each one's coverage shows, and unlike surfaces in their slab's thickness and in how fully they're ended."], "members": [{"member": "H2", "note": "0.8 per nm²; no bond to the surface; its class is unchecked against measurements", "r²SCAN+rVV10": -0.04, "rev-vdW-DF2": -0.04, "RPBE-D3": -0.06, "HSE06-D3": -0.06, "ωB97M-V": -0.05}, {"member": "N2", "note": "0.8 per nm²; no bond to the surface; its class is unchecked against measurements", "r²SCAN+rVV10": -0.09, "rev-vdW-DF2": -0.09, "RPBE-D3": -0.1, "HSE06-D3": -0.11, "ωB97M-V": -0.1}, {"member": "CO", "note": "0.8 per nm²; no bond to the surface; its class is unchecked against measurements", "r²SCAN+rVV10": -0.1, "rev-vdW-DF2": -0.09, "RPBE-D3": -0.11, "HSE06-D3": -0.12, "ωB97M-V": -0.11}, {"member": "NO", "note": "0.8 per nm²; no bond to the surface; the search also met a lower product of a reaction, at -1.11 eV in r²SCAN+rVV10; its class is unchecked against measurements; its own record has a doubt", "r²SCAN+rVV10": -0.13, "rev-vdW-DF2": -0.13, "RPBE-D3": -0.07, "HSE06-D3": -0.08}, {"member": "O2", "note": "0.8 per nm²; O bonded to the surface's Si at 1.67 Å, with 1 Ge–Si bond of the slab opened, reaching below the outermost atoms; the search also met a lower product of a reaction, at -7.48 eV in r²SCAN+rVV10; its class is unchecked against measurements", "r²SCAN+rVV10": -0.77, "rev-vdW-DF2": -1.03, "RPBE-D3": -0.39, "HSE06-D3": -0.43, "ωB97M-V": -0.9}], "agreement": {"margin": 0.05, "all methods": {"on_each_member's_sign": {"agree": 4, "disagree": 0, "too_close_to_tell": 1}, "on_each_pair's_order": {"agree": 4, "disagree": 0, "too_close_to_tell": 6}}, "rev-vdW-DF2 against r²SCAN+rVV10": {"on_each_member's_sign": {"agree": 4, "disagree": 0, "too_close_to_tell": 1}, "on_each_pair's_order": {"agree": 5, "disagree": 0, "too_close_to_tell": 5}, "mean_difference": -0.05, "mean_absolute_difference_as_percent_of_the_mean_size": 23.9, "mean_absolute_difference_in_changes_between_members_as_percent_of_their_mean_size": 36.0}, "RPBE-D3 against r²SCAN+rVV10": {"on_each_member's_sign": {"agree": 4, "disagree": 0, "too_close_to_tell": 1}, "on_each_pair's_order": {"agree": 4, "disagree": 0, "too_close_to_tell": 6}, "mean_difference": 0.08, "mean_absolute_difference_as_percent_of_the_mean_size": 42.5, "mean_absolute_difference_in_changes_between_members_as_percent_of_their_mean_size": 58.0}, "HSE06-D3 against r²SCAN+rVV10": {"on_each_member's_sign": {"agree": 4, "disagree": 0, "too_close_to_tell": 1}, "on_each_pair's_order": {"agree": 5, "disagree": 0, "too_close_to_tell": 5}, "mean_difference": 0.066, "mean_absolute_difference_as_percent_of_the_mean_size": 39.8, "mean_absolute_difference_in_changes_between_members_as_percent_of_their_mean_size": 52.7}, "ωB97M-V against r²SCAN+rVV10": {"on_each_member's_sign": {"agree": 3, "disagree": 0, "too_close_to_tell": 1}, "on_each_pair's_order": {"agree": 4, "disagree": 0, "too_close_to_tell": 2}, "mean_difference": -0.04, "mean_absolute_difference_as_percent_of_the_mean_size": 16.0, "mean_absolute_difference_in_changes_between_members_as_percent_of_their_mean_size": 16.4}}}]}